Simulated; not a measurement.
{"property": "how strain changes a point defect's energies", "host": "fluorite-type CaF2", "formula": "CaF2", "defect": "La on a site of Ca paired with Na on a site of Ca", "symbol": "La_Ca–Na_Ca", "method": "Plane-wave PAW DFT, in a supercell of 120 sites with one k-point away from Γ, Gaussian smearing of 0.01 eV and no symmetry, at 0 K and without vibrations, dispersion or spin–orbit coupling. Each charge starts from its own lowest site, structure and spin, which a search of many sites, rebonded shapes and random moves had found in r²SCAN and HSE06, without strain and with an older build. HSE06 relaxed the atoms to 0.005 eV/Å without strain, and to 0.01 at each strain of the series. DD-r²SCAN and r²SCAN each moved the atoms again, without strain. Each method has its own lattice and elastic constants, and its cutoff's middle is 510 eV in HSE06, 570 eV in DD-r²SCAN and 570 eV in r²SCAN. DD-r²SCAN is a dielectric-dependent global hybrid on r²SCAN, whose 45.6% of exact exchange is the inverse of r²SCAN's optical permittivity. G₀W₀ gives only the slope of the host's gap, on r²SCAN's orbitals and lattice and among 4×4×4 k-points. Each relaxed cell was searched for lower electronic states, with an open shell's net spin held. A strained one starts from the unstrained structure and magnetic order, so another form may come lower under strain. Dipoles come from the stress less the perfect supercell's, averaged over the defect's own symmetry. Charged formation energies have Kumagai and Oba's correction, with r²SCAN's static permittivity and its slope in the strain. Their dipoles take the band edge's own slope, in place of the program's estimated offset.", "known_error": "Against measurements, and as a share of their mean size, HSE06 missed the volumes of 12 dopants in Si, Ge, GaAs and diamond by 20% on average, the pressure shifts of 16 levels in Si, Ge, GaAs and InP by 19%, and the traceless dipoles of 6 defects in Si and diamond by 26%, with every clear sign right. Most of those levels' shifts are largely the band's own. No other host was checked, and so no oxide or nitride.", "definitions": "Strain and stress are positive in tension. The conventional cell's a lies along x and its b in the plane of x and y, and tensors are listed as xx, yy, zz, yz, xz and xy. The elastic dipole is minus the formation energy's slope in the strain, with the atoms' chemical potentials fixed. The relaxation volume is that energy's slope in the pressure, where 1 Å³ is 6.24 meV/GPa. It's the crystal's change of volume at a fixed number of sites. An atom's listed neighbours are only its nearest, and may leave out bonds that are over about a tenth longer. A charged defect's values depend on where its electrons go, and have the Fermi level tied to the valence band's top unless they name the conduction band. Where a strain splits either edge, dipoles and slopes take its mean, while the series takes the highest valence state and the lowest conduction one. Under biaxial strain the crystal is a film on the named plane with a free face, and under uniaxial stress a bar along the named direction with free sides, both by linear elasticity. Slopes are for the printed orientation under each equivalent plane or direction. The series takes at each sign the one that lowers the energy most, as if the defect could turn. Each charge is oriented and turned by itself, so the difference of two charges' printed slopes needn't be a level's.", "notes": ["By the search it can also take the charge -2, at which it wasn't strained.", "All the methods share a supercell and k-point that needn't have the host's symmetry. Where an unpaired electron has nearly equal orbitals to choose from, that can pick one or turn the dipole."], "host_crystal": {"space_group": "Fm-3m", "a_b_c_Å": {"HSE06": [5.468, 5.468, 5.468], "DD-r²SCAN": [5.404, 5.404, 5.404], "r²SCAN": [5.438, 5.438, 5.438]}, "volume_per_atom_Å3": {"HSE06": 13.62, "DD-r²SCAN": 13.15, "r²SCAN": 13.4}, "bulk_modulus_GPa": {"HSE06": 83, "DD-r²SCAN": 95, "r²SCAN": 89}, "elastic_constants_in_HSE06_GPa": {"C11": 165, "C12": 43, "C44": 32}, "band_gap_eV": {"HSE06": 9.34, "DD-r²SCAN": 12.89, "r²SCAN": 8.03}, "gap_under_pressure_meV_per_GPa": {"HSE06": 76.0, "DD-r²SCAN": 70.9, "r²SCAN": 67.1, "G₀W₀": 65.9}, "dipole_to_add_per_unit_charge_for_the_conduction_band_in_HSE06_eV": [6.3, 6.3, 6.3, 0.0, 0.0, 0.0]}, "states": [{"charge": 1, "net_spin_μB": 1, "structure_in_HSE06": {"point_group_within_0.04_Å": "m", "in_words": "One Na has 8 F at 2.30 to 2.47 Å, and lies 0.19 Å from a site of Ca, which in the perfect crystal has 8 neighbours at a mean 2.37 Å. One La has 8 F at 2.35 to 2.40 Å, and lies on a site of Ca, which in the perfect crystal has 8 neighbours at a mean 2.37 Å. The host's other largest moves are F by 0.41 Å and F by 0.38 Å. The largest moments, in μB, are 0.49 on F and 0.48 on F.", "nearest_atoms_Å": ["Na 1.30 -0.01 1.30", "La -1.30 0.01 -1.30", "F 2.78 0.95 2.78", "F 2.78 -0.99 2.79", "F 0.01 -1.44 0.02", "F 0.02 1.44 0.01", "F -2.69 -1.38 -2.69", "F -2.70 1.38 -2.69", "F 0.07 -1.37 -2.72", "F -2.71 1.39 0.07", "F -2.71 -1.37 0.07", "F 0.07 1.38 -2.72", "F 2.83 -1.44 0.03", "F 0.03 1.43 2.83", "F 2.84 1.44 0.03", "F 0.02 -1.46 2.84"]}, "Bader_charges_and_volumes_in_HSE06": "Na +0.91 e and 8.0 Å³; La +2.40 e and 17.2 Å³; the perfect host's Ca +1.71 e and 11.4 Å³; the perfect host's F -0.86 e and 14.6 Å³", "elastic_dipole_eV": {"HSE06": [8.0, 4.1, 8.0, 0.1, 0.1, 0.1], "DD-r²SCAN": [8.4, 4.4, 8.5, 0.0, 0.3, 0.1], "r²SCAN": [8.2, 3.7, 8.2, 0.1, 0.1, 0.1]}, "relaxation_volume_Å3": {"HSE06": 12.9, "DD-r²SCAN": 12.0, "r²SCAN": 12.1}, "relaxation_volume_with_the_Fermi_level_at_the_conduction_band_Å3": {"HSE06": 25.1, "DD-r²SCAN": 23.4, "r²SCAN": 22.8}, "slopes_of_the_formation_energy": {"meV_per_%_of_biaxial_strain": {"(0 0 1), (1 0 0)": {"HSE06": -79, "DD-r²SCAN": -81, "r²SCAN": -73}, "(0 1 0)": {"HSE06": -140, "DD-r²SCAN": -144, "r²SCAN": -144}}, "meV_per_%_of_strain_under_uniaxial_stress": {"[1 1 0], [0 1 1]": {"HSE06": -21, "DD-r²SCAN": -23, "r²SCAN": -20}, "[1 -1 0], [0 1 -1]": {"HSE06": -20, "DD-r²SCAN": -22, "r²SCAN": -18}, "[1 0 -1]": {"HSE06": -35, "DD-r²SCAN": -36, "r²SCAN": -37}, "[1 0 1]": {"HSE06": -38, "DD-r²SCAN": -44, "r²SCAN": -39}}}}, {"charge": 0, "net_spin_μB": 0, "structure_in_HSE06": {"point_group_within_0.1_Å": "mm2", "in_words": "One La has 8 F at 2.34 to 2.42 Å, and lies on a site of Ca, which in the perfect crystal has 8 neighbours at a mean 2.37 Å. One Na has 8 F at 2.38 to 2.54 Å, and lies on a site of Ca, which in the perfect crystal has 8 neighbours at a mean 2.37 Å.", "nearest_atoms_Å": ["La 1.39 0.00 -1.39", "Na -1.39 0.00 1.39", "F 0.09 -1.45 -0.09", "F 0.08 1.44 -0.08", "F -2.74 1.42 2.73", "F -2.74 -1.42 2.74", "F 2.82 1.37 -0.04", "F 2.82 -1.38 -0.04", "F 0.04 1.37 -2.82", "F 0.04 -1.37 -2.82", "F 2.79 -1.38 -2.79", "F 2.79 1.38 -2.79", "F 0.11 1.42 2.72", "F -2.72 -1.42 -0.11", "F -2.73 1.43 -0.11", "F 0.11 -1.42 2.72"]}, "Bader_charges_and_volumes_in_HSE06": "La +2.40 e and 17.2 Å³; Na +0.91 e and 8.4 Å³", "elastic_dipole_eV": {"HSE06": [5.6, 6.1, 5.6, 0.0, 0.1, 0.0], "DD-r²SCAN": [6.1, 6.8, 6.1, 0.0, 0.2, 0.0], "r²SCAN": [5.8, 6.4, 5.8, 0.0, 0.2, 0.0]}, "relaxation_volume_Å3": {"HSE06": 11.1, "DD-r²SCAN": 10.8, "r²SCAN": 10.7}, "slopes_of_the_formation_energy": {"meV_per_%_of_biaxial_strain": {"(0 0 1), (1 0 0)": {"HSE06": -88, "DD-r²SCAN": -95, "r²SCAN": -89}, "(0 1 0)": {"HSE06": -80, "DD-r²SCAN": -84, "r²SCAN": -80}}, "meV_per_%_of_strain_under_uniaxial_stress": {"[1 1 0], [1 -1 0], [0 1 1], [1 0 1], [0 1 -1]": {"HSE06": -23, "DD-r²SCAN": -26, "r²SCAN": -24}, "[1 0 -1]": {"HSE06": -19, "DD-r²SCAN": -20, "r²SCAN": -18}}}}, {"charge": -1, "net_spin_μB": 1, "structure_in_HSE06": {"point_group_within_0.04_Å": "m", "in_words": "One La has 8 F at 2.40 to 2.52 Å, and lies 0.15 Å from a site of Ca, which in the perfect crystal has 8 neighbours at a mean 2.37 Å. One Na has 8 F at 2.30 to 2.53 Å, and lies on a site of Ca, which in the perfect crystal has 8 neighbours at a mean 2.37 Å. The largest moments, in μB, are 0.39 on La.", "nearest_atoms_Å": ["La 1.39 -0.08 -1.39", "Na -1.39 0.08 1.39", "F -0.08 -1.28 0.08", "F -2.74 1.48 2.73", "F -2.73 -1.35 2.74", "F 2.92 -1.28 0.08", "F 0.07 1.49 -0.08", "F -0.08 -1.28 -2.92", "F -2.74 1.49 -0.11", "F 0.12 1.47 2.73", "F 2.91 -1.27 -2.91", "F 2.84 1.42 -0.02", "F 0.03 1.42 -2.84", "F -2.77 -1.37 -0.13", "F 2.81 1.43 -2.81", "F 0.14 -1.38 2.77"]}, "Bader_charges_and_volumes_in_HSE06": "La +1.87 e and 22.8 Å³; Na +0.91 e and 8.2 Å³", "elastic_dipole_eV": {"HSE06": [9.3, 7.1, 9.3, -0.3, 0.5, 0.3], "DD-r²SCAN": [10.1, 7.1, 10.1, -0.3, 0.6, 0.3], "r²SCAN": [9.4, 7.5, 9.4, -0.3, 0.5, 0.3]}, "relaxation_volume_Å3": {"HSE06": 16.4, "DD-r²SCAN": 15.4, "r²SCAN": 15.8}, "relaxation_volume_with_the_Fermi_level_at_the_conduction_band_Å3": {"HSE06": 4.2, "DD-r²SCAN": 4.1, "r²SCAN": 5.0}, "slopes_of_the_formation_energy": {"meV_per_%_of_biaxial_strain": {"(0 0 1), (1 0 0)": {"HSE06": -116, "DD-r²SCAN": -115, "r²SCAN": -116}, "(0 1 0)": {"HSE06": -148, "DD-r²SCAN": -162, "r²SCAN": -146}}, "meV_per_%_of_strain_under_uniaxial_stress": {"[1 1 0], [0 1 -1]": {"HSE06": -34, "DD-r²SCAN": -36, "r²SCAN": -35}, "[1 -1 0], [0 1 1]": {"HSE06": -26, "DD-r²SCAN": -28, "r²SCAN": -27}, "[1 0 -1]": {"HSE06": -32, "DD-r²SCAN": -36, "r²SCAN": -31}, "[1 0 1]": {"HSE06": -45, "DD-r²SCAN": -53, "r²SCAN": -46}}}}], "levels": [{"transition": "(+1/0)", "notes": ["In r²SCAN it lies outside the gap."], "above_the_valence_band_eV": {"HSE06": 0.81, "DD-r²SCAN": 2.82, "r²SCAN": -0.14}, "growth_of_its_distance_from_the_valence_band_meV_per_GPa": {"HSE06": -11, "DD-r²SCAN": -8, "r²SCAN": -8}, "growth_of_its_distance_from_the_conduction_band_meV_per_GPa": {"HSE06": 87, "DD-r²SCAN": 79, "r²SCAN": 75}}, {"transition": "(0/-1)", "above_the_valence_band_eV": {"HSE06": 9.07, "DD-r²SCAN": 11.53, "r²SCAN": 7.87}, "growth_of_its_distance_from_the_valence_band_meV_per_GPa": {"HSE06": 33, "DD-r²SCAN": 29, "r²SCAN": 31}, "growth_of_its_distance_from_the_conduction_band_meV_per_GPa": {"HSE06": 43, "DD-r²SCAN": 42, "r²SCAN": 36}}], "agreement_of_the_methods": "Each of the defect's volumes and slopes has 3 methods. Of the 25 that aren't close to zero, they agree on every sign, and their range is a median 10% of the largest size. They agree on the order of the charges' volumes.", "series_in_HSE06": {"hydrostatic_pressure": {"volume_change_%": [-1.5, 0.0, 1.5], "pressure_GPa": [1.3, 0.0, -1.21], "band_gap_eV": [9.437, 9.341, 9.246], "charge_+1": {"change_in_formation_energy_meV": [99, 0, -100], "the_same_at_the_conduction_band_meV": [195, 0, -195], "mean_distance_from_Na_to_its_8_nearest_F_Å": [2.369, 2.387, 2.406], "mean_distance_from_La_to_its_8_nearest_F_Å": [2.383, 2.391, 2.398]}, "charge_0": {"change_in_formation_energy_meV": [87, 0, -87], "mean_distance_from_La_to_its_8_nearest_F_Å": [2.383, 2.391, 2.399], "mean_distance_from_Na_to_its_8_nearest_F_Å": [2.438, 2.458, 2.477]}, "charge_-1": {"change_in_formation_energy_meV": [128, 0, -128], "mean_distance_from_La_to_its_8_nearest_F_Å": [2.449, 2.458, 2.467], "mean_distance_from_Na_to_its_8_nearest_F_Å": [2.419, 2.438, 2.458]}, "(+1/0)_above_the_valence_band_eV": [0.802, 0.814, 0.827], "(0/-1)_above_the_valence_band_eV": [9.112, 9.07, 9.029]}, "biaxial_strain_on_(0 0 1)_unless_another_is_named": {"strain_%": [-2.0, -1.0, 0.0, 1.0, 2.0], "stress_GPa": [-3.94, -1.91, 0.0, 1.8, 3.49], "volume_change_per_unit_strain": 1.48, "band_gap_eV": [9.45, 9.402, 9.341, 9.188, 9.03], "rise_of_the_valence_top_beyond_its_mean_slope_meV": [63, 29, 0, 56, 113], "charge_+1": {"plane": ["(0 0 1)", "(0 0 1)", null, "(0 1 0)", "(0 1 0)"], "change_in_formation_energy_meV": [203, 103, 0, -85, -175], "the_same_at_the_conduction_band_meV": [312, 164, 0, -238, -486], "mean_distance_from_Na_to_its_8_nearest_F_Å": [2.353, 2.37, 2.387, 2.408, 2.428], "mean_distance_from_La_to_its_8_nearest_F_Å": [2.375, 2.383, 2.391, 2.398, 2.405]}, "charge_0": {"plane": ["(0 1 0)", "(0 1 0)", null, "(0 0 1)", "(0 0 1)"], "change_in_formation_energy_meV": [154, 79, 0, -90, -182], "mean_distance_from_La_to_its_8_nearest_F_Å": [2.377, 2.384, 2.391, 2.399, 2.406], "mean_distance_from_Na_to_its_8_nearest_F_Å": [2.42, 2.439, 2.458, 2.478, 2.5]}, "charge_-1": {"plane": ["(0 0 1)", "(0 0 1)", null, "(0 1 0)", "(0 1 0)"], "change_in_formation_energy_meV": [149, 81, 0, -205, -417], "mean_distance_from_La_to_its_8_nearest_F_Å": [2.443, 2.451, 2.458, 2.469, 2.479], "mean_distance_from_Na_to_its_8_nearest_F_Å": [2.401, 2.419, 2.438, 2.457, 2.476]}, "(+1/0)_above_the_valence_band_eV": [0.766, 0.79, 0.814, 0.81, 0.807], "(0/-1)_above_the_valence_band_eV": [9.065, 9.073, 9.07, 8.954, 8.835]}, "uniaxial_stress_along_[1 1 0]_unless_another_is_named": {"strain_%": [-1.0, 0.0, 1.0], "stress_GPa": [-0.98, 0.0, 0.94], "volume_change_per_unit_strain": 0.38, "band_gap_eV": [9.358, 9.341, 9.302], "rise_of_the_valence_top_beyond_its_mean_slope_meV": [7, 0, 14], "charge_+1": {"direction": ["[1 -1 0]", null, "[1 0 1]"], "change_in_formation_energy_meV": [24, 0, -22], "the_same_at_the_conduction_band_meV": [42, 0, -61], "mean_distance_from_Na_to_its_8_nearest_F_Å": [2.383, 2.387, 2.393], "mean_distance_from_La_to_its_8_nearest_F_Å": [2.389, 2.391, 2.392]}, "charge_0": {"direction": ["[1 0 -1]", null, "[1 1 0]"], "change_in_formation_energy_meV": [18, 0, -23], "mean_distance_from_La_to_its_8_nearest_F_Å": [2.39, 2.391, 2.393], "mean_distance_from_Na_to_its_8_nearest_F_Å": [2.452, 2.458, 2.463]}, "charge_-1": {"direction": ["[1 -1 0]", null, "[1 0 1]"], "change_in_formation_energy_meV": [18, 0, -59], "mean_distance_from_La_to_its_8_nearest_F_Å": [2.456, 2.458, 2.462], "mean_distance_from_Na_to_its_8_nearest_F_Å": [2.433, 2.438, 2.443]}, "(+1/0)_above_the_valence_band_eV": [0.808, 0.814, 0.813], "(0/-1)_above_the_valence_band_eV": [9.07, 9.07, 9.035]}}, "run_times": ["HSE06 relaxation and search for lower states of the perfect supercell, in the DFT code (120 atoms): 22 s on one H200.", "HSE06 relaxation and search for lower states, in the DFT code, 3 runs (120 atoms): 25 to 28 s each on one H100.", "HSE06 relaxations and searches for lower states under strain of the perfect supercell, in the DFT code, 6 runs (120 atoms): 34 to 66 s each on one H200.", "HSE06 relaxations and searches for lower states under strain of the perfect supercell, in the DFT code (120 atoms): 7,676 s on 8 vCPUs (Intel Xeon).", "HSE06 relaxations and searches for lower states under strain, in the DFT code, 3 runs (120 atoms): 139 to 150 s each on one H100.", "DD-r²SCAN relaxation and search for lower states of the perfect supercell, in the DFT code (120 atoms): 37 s on one H200.", "DD-r²SCAN relaxation and search for lower states, in the DFT code, 3 runs (120 atoms): 42 to 74 s each on one H100.", "r²SCAN relaxation and search for lower states of the perfect supercell, in the DFT code (120 atoms): 142 s on 8 vCPUs (AMD EPYC).", "r²SCAN relaxation and search for lower states, in the DFT code, 3 runs (120 atoms): 168 to 303 s each on 8 vCPUs (AMD EPYC 9755)."]}